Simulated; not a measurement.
{"formula": "Fr2(OH)Br", "space_group": "P2_1/m", "property": "band gap", "method": {"name": "HSE06, without phonons or spin–orbit coupling, but for the values that name the coupling", "program": "dft", "known_error": "In our tests on crystals other than halides to which it gave 4 to 6 eV, HSE06 missed 14 measured band gaps by 0.4 eV on average, nearly always too narrow, and 28 edges of absorption by as much, either way."}, "notes": ["The change that spin–orbit coupling makes to the gap is from HSE06 made self-consistent with it.", "Coordinates of k are in the reciprocal axes of the conventional cell.", "The remaining notes are on the crystal's structure and ground state.", "Nearly all the compounds of Fr from which the hull is built are copies of like elements' compounds, so a missing competing phase is likelier than usual."], "structure": {"cell": {"a": 7.266, "b": 4.705, "c": 9.687, "beta": 108.76}, "sites": [["Fr", "2e", 0.2016, 0.25, 0.3834], ["Fr", "2e", 0.2253, 0.25, 0.9612], ["O", "2e", 0.8067, 0.25, 0.8313], ["H", "2e", 0.6664, 0.25, 0.7925], ["Br", "2e", 0.6658, 0.25, 0.3031]], "relaxed_in": "r²SCAN+rVV10", "starting_structure": "a guess, made by putting other elements into another crystal's structure, with its cell estimated from like compounds, by learned potentials and a fit to DFT's volumes"}, "values": {"band_gap_eV": 4.34, "gap_type": "indirect", "valence_top_at": "zone-boundary point k = (0.5, 0.5, 0)", "conduction_bottom_at": "Γ", "least_direct_gap_eV": 4.6, "least_direct_gap_at": "Γ", "band_gap_with_spin_orbit_eV": 4.24, "least_direct_gap_with_spin_orbit_eV": 4.43}, "ground_state": {"method": "r²SCAN+rVV10", "program": "dft", "energy_above_hull_meV_per_atom": 24, "band_gap_eV": 3.4, "band_gap_with_spin_orbit_eV": 3.33, "magnetic_order": "none"}, "run_times": {"this_property": ["HSE06 single point with band energies, 2 runs (10 atoms): 5 s (12 k-points, bands at 2 k-points) and 15 s (18 k-points, bands at 7 k-points) on 16 vCPUs.", "HSE06+SOC single point with band energies (10 atoms, 12 k-points, bands at 2 k-points): 6.1 min on 32 vCPUs (AMD EPYC).", "Together these used 3.3 vCPU-hours."]}}